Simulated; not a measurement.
{"material": "P6₃/mmc Cr₂AlC(0001) on Pnma LaRhO₃(110)", "family": "metals on semiconductors and insulators", "design": {"substrate": "LaRhO3", "film": "Cr2AlC", "fit": 1}, "method": "One abrupt interface between two stoichiometric slabs in vacuum, at 0 K, with the film strained to the substrate. Indices are on the axes of each space group's standard setting. Each crystal was relaxed beforehand in r²SCAN+rVV10 in VASP. The learned potential PET-MAD ranked its faces and endings, and with D3 chose the arrangement, and but for magnetic metals and some other magnets set the film's thinning and inner displacements and each slab's far face, which DFT holds as they are. r²SCAN+rVV10 in our DFT code (PAW, 480 eV, dipole correction) relaxed up to 6 Å on each side of the interface, and the same atoms of each slab alone, for up to three pairs of endings. The values are those of the pair with the highest work of separation less the cost of its two cuts, which is the potential's less what the bare slabs gain in DFT. Band edges are those of the unstrained bulk crystals in HSE06, plus any spin–orbit shift from r²SCAN in VASP, lined up by the atoms' potentials in each slab's middle, and followed to the interface along any field there.", "check_against_measurements": {"summary": "The barriers were compared with published measurements on 249 pairs, whatever face was measured and with a pair's two barriers related by its measured gap, and were 0.45 eV off for electrons and 0.53 for holes (root mean square), with the largest misses on wide gaps. Their differences between two substrates under one metal beat predicting none, though for electrons only narrowly without the gaps of over 5 eV, but those between two metals on one substrate didn't: they were 0.44 eV off against 0.38, though 70% of those measured at 0.2 eV or more had the right sign. The works were compared with those of 62 pairs, mostly from liquid drops on ceramics or glass and then raised by 28% (the median by which the solid metals' calculated surface energies exceed their liquids' measured surface tensions), and were 0.76 J/m² too high on average, most of all on nitrides, SiC and diamond, and their differences were worse than predicting none (1.04 against 0.54 J/m²). The dipole is unchecked. Where two metals' barriers were calculated to differ by 0.65 eV or more, the measured difference was typically a third of that, so a ranking of metals is the calculation's, and may not hold in real contacts. The 25 electron barriers that were calculated at 0.6 eV or less, with 1.5 eV or more for holes, were 0.5 eV too low on average. About a fifth of the library was added after this comparison: most of its magnets, ordered alloys and semimetals, every crystal of over 24 atoms, and those with Pr, Nd or a noble gas. Eleven electron barriers with those metals, seven of them Cr's, were then 0.77 eV off, or 0.43 without Cr on BN, which was 2.2 eV too low. Three more were stopped unfinished.", "properties": {"electron barrier": {"bar": "missed, with an error in a change of substrate of 0.63 eV, against a bar of 0.40 and 1.31 for predicting no change", "least_change_taken_as_resolved": "0.65 eV"}, "hole barrier": {"bar": "missed, with an error in a change of substrate of 0.80 eV, against a bar of 0.40 and 1.71 for predicting no change", "least_change_taken_as_resolved": "0.8 eV"}}, "failed": {"a barrier's change between two metals on one substrate": "an error of 0.44 eV, against a bar of 0.40 and 0.38 for predicting no change", "work of separation": "an error in a change of 1.04 J/m², against a bar of 0.45 and 0.54 for predicting no change"}}, "known_limit": "Against measurements of liquid metals on crystals with a gap, this method's works of separation did worse than predicting no change. They are those of ideal, clean faces, and can be many times the measured ones, above all on diamond, SiC and nitrides.", "warnings": ["Cr₂AlC is taken to have no magnetic order, and so has no spin here, whether or not r²SCAN would give it a moment.", "Nothing tests how far the two crystals would react in time, or whether this interface could be grown. Other faces, endings or oxygen contents can give very different values."], "caution": "Some of these results are doubtful; see the notes after them.", "substrate": {"formula": "LaRhO3", "space_group": "Pnma", "lattice_lengths_A": [5.721, 7.881, 5.514], "face": "(110)", "cells_in_the_ending": 1, "outer_planes_before_relaxing": "Rh, LaO at 0.8 Å, O₄ at 1.2 Å, LaO at 1.5 Å (the cut goes through a plane of Rh₂, and leaves it partly filled, with Rh)", "on_the_relaxed_bare_face": "each element's outermost atom lies at a depth of 0.0 Å for Rh, 0.2 Å for O and 0.3 Å for La", "hse06_gap_eV": 2.15, "r2scan_rvv10_gap_without_spin_orbit_coupling_eV": 0.87, "spin_orbit_coupling_included": true, "bare_ionisation_energy_eV": 4.74, "bare_electron_affinity_eV": 2.59}, "film": {"formula": "Cr2AlC", "space_group": "P6_3/mmc", "lattice_lengths_A": [2.824, 2.824, 12.603], "face": "(0001)", "cells_in_the_ending": 1, "outer_planes_before_relaxing": "Al, Cr at 2.1 Å", "on_the_relaxed_bare_face": "each element's outermost atom lies at a depth of 0.0 Å for Al, 2.1 Å for Cr and 3.2 Å for C", "note": "The lattice lengths are the unstrained crystal's, and the bare levels the strained film's.", "bare_work_function_eV": 4.49}, "fit": "8 cells of Cr₂AlC(0001) on 1 of LaRhO₃(110), with [11-20] along [001], in 53.7 Å² and 164 atoms; the film is strained by −0.5% and −2.4% in the plane and +0.7% along its normal", "values": {"electron_barrier_eV": 0.95, "hole_barrier_eV": 1.2, "work_of_separation_J_per_m2": 2.98, "shortest_distance_across_A": 1.76, "interface_dipole_eV": 0.95}, "standard_errors": {}, "definitions": {"electron_barrier_eV": "The substrate's conduction edge less the Fermi level.", "hole_barrier_eV": "The Fermi level less the substrate's valence edge.", "work_of_separation_J_per_m2": "The energy to part the interface into two relaxed slabs, with the film still strained.", "shortest_distance_across_A": "The shortest distance between an atom of the substrate and one of the film.", "interface_dipole_eV": "How far joining raises the film's levels against the substrate's, from where a common vacuum level puts them."}, "search": ["the learned potential PET-MAD, with D3's dispersion, relaxed 32 placings of 2 pairs of endings, and has a work of separation of 3.00 J/m² for this one", "LaRhO₃ ends, before relaxing and in one cell of its face, in Rh, LaO at 0.8 Å, O₄ at 1.2 Å, LaO at 1.5 Å (the cut goes through a plane of Rh₂, and leaves it partly filled, with Rh)", "Cr₂AlC ends, before relaxing and in one cell of its face, in Al, Cr at 2.1 Å"], "other_endings": ["in the same DFT with Cr₂AlC ending in Cr, C at 1.1 Å, Cr at 2.1 Å, which ranks 0.21 J/m² behind: electron barrier 0.43 eV, hole barrier 1.72 eV, dipole +1.75 eV and work of separation 2.83 J/m², with a bare work function of 4.77 eV for Cr₂AlC and Cr–O nearest across (its joined cell's furthest atom, of O, moved 0.67 Å; less sure, for a field in a slab)"], "bonding": "shortest distance across 1.76 Å (Al–O, the film's atom first); contacts within 1.17 times their covalent radii and 0.7 Å of both atoms' shortest: Al–O 9.3 per nm² at 1.76–1.91 Å, Al–Rh 5.6 per nm² at 2.35–2.45 Å, Al–La 1.9 per nm² at 3.78 Å", "structure": {"cell_A": [[5.514, 0.0, 0.0], [0.0, 9.739, 0.0], [0.0, 0.0, 48.0]], "symbols": "Rh O La O O O O La O Rh Rh O La O O O O La O Rh Rh O La O O O O La O Rh Rh O La O O O O La O Rh Rh O La O O O O La O Rh Rh O La O O O O La O Rh Rh O La O O O O La O Rh Rh O La O O O O La O Rh Rh O La O O O O La O Rh Rh O La O O O O La O Rh Cr C Cr Al Cr C Cr Al Cr C Cr Al Cr C Cr Al Cr C Cr Al Cr C Cr Al Cr C Cr Al Cr C Cr Al Cr C Cr Al Cr C Cr Al Cr C Cr Al Cr C Cr Al Cr C Cr Al Cr C Cr Al Cr C Cr Al Cr C Cr Al", "substrate_atoms": 100, "positions_from_the_learned_potential_A": [[0.21, 6.91, 6.54], [1.54, 5.68, 6.54], [5.51, 3.32, 6.93], [0.37, 8.79, 6.71], [1.34, 1.52, 7.14], [4.05, 1.09, 7.15], [3.32, 3.77, 7.19], [2.81, 8.91, 7.33], [4.05, 6.74, 7.43], [2.7, 5.4, 8.14], [0.07, 0.42, 8.17], [1.06, 4.32, 8.82], [2.74, 2.34, 9.02], [2.1, 7.17, 9.12], [1.75, 0.13, 9.35], [4.41, 8.94, 9.38], [5.1, 2.09, 9.34], [5.36, 6.79, 9.61], [3.85, 4.76, 9.79], [0.02, 3.71, 10.49], [2.74, 8.56, 10.49], [1.68, 2.71, 11.18], [0.08, 0.63, 11.36], [0.54, 5.37, 11.54], [1.08, 8.22, 11.64], [3.83, 7.25, 11.64], [3.29, 0.35, 11.75], [2.84, 5.09, 11.92], [4.44, 3.01, 12.1], [2.76, 2.02, 12.8], [0.0, 6.89, 12.8], [1.08, 1.03, 13.5], [2.67, 8.69, 13.68], [2.22, 3.69, 13.85], [1.68, 6.54, 13.96], [4.44, 5.57, 13.96], [4.98, 8.41, 14.06], [5.43, 3.41, 14.24], [3.83, 1.33, 14.42], [0.0, 0.34, 15.12], [2.76, 5.21, 15.12], [1.68, 9.09, 15.81], [0.08, 7.01, 15.99], [0.54, 2.01, 16.17], [1.08, 4.86, 16.27], [3.83, 3.89, 16.27], [3.29, 6.73, 16.38], [2.84, 1.73, 16.55], [4.44, 9.39, 16.73], [2.76, 8.4, 17.43], [0.0, 3.53, 17.43], [1.08, 7.41, 18.13], [2.67, 5.33, 18.31], [2.22, 0.33, 18.48], [1.68, 3.17, 18.59], [4.44, 2.21, 18.59], [4.98, 5.05, 18.69], [5.43, 0.05, 18.87], [3.83, 7.71, 19.05], [0.0, 6.72, 19.75], [2.76, 1.85, 19.75], [1.68, 5.73, 20.44], [0.08, 3.65, 20.62], [0.54, 8.39, 20.8], [1.08, 1.49, 20.9], [3.83, 0.53, 20.9], [3.29, 3.37, 21.01], [2.84, 8.11, 21.18], [4.44, 6.03, 21.36], [2.76, 5.04, 22.06], [0.0, 0.17, 22.06], [1.08, 4.05, 22.76], [2.67, 1.97, 22.94], [2.22, 6.71, 23.11], [1.68, 9.55, 23.22], [4.44, 8.59, 23.22], [4.97, 1.67, 23.32], [5.43, 6.43, 23.52], [3.81, 4.37, 23.65], [0.02, 3.35, 24.33], [2.78, 8.2, 24.4], [1.64, 2.45, 25.11], [0.16, 0.29, 25.25], [0.6, 5.0, 25.39], [1.1, 7.87, 25.59], [3.85, 6.87, 25.6], [3.39, 9.6, 25.73], [2.96, 4.65, 25.84], [4.51, 2.54, 25.95], [2.89, 1.52, 26.76], [0.08, 6.44, 26.76], [1.23, 0.62, 27.42], [2.53, 8.27, 27.55], [2.59, 2.97, 28.2], [1.85, 5.99, 27.52], [4.57, 5.03, 27.7], [5.37, 7.71, 28.37], [0.22, 2.99, 27.78], [4.48, 1.7, 29.7], [2.98, 5.36, 29.16], [1.58, 8.03, 41.46], [1.58, 6.41, 40.42], [2.96, 7.23, 39.31], [1.58, 8.05, 37.2], [2.97, 7.26, 35.1], [1.58, 6.43, 34.05], [1.57, 8.01, 32.9], [2.85, 7.17, 30.8], [0.2, 0.73, 41.46], [0.2, 8.85, 40.42], [1.58, 9.66, 39.31], [0.2, 0.75, 37.2], [1.58, 9.66, 35.07], [0.2, 8.84, 33.97], [0.2, 0.73, 32.91], [1.59, 9.64, 30.84], [4.34, 8.03, 41.46], [4.34, 6.41, 40.42], [0.2, 7.23, 39.31], [4.34, 8.05, 37.2], [0.2, 7.25, 35.1], [4.34, 6.43, 34.02], [4.34, 8.01, 32.84], [0.0, 7.36, 30.09], [2.96, 0.73, 41.46], [2.96, 8.85, 40.42], [4.34, 9.66, 39.31], [2.96, 0.75, 37.2], [4.34, 9.65, 35.07], [2.96, 8.84, 33.95], [2.97, 0.72, 32.9], [4.25, 0.12, 30.75], [1.58, 3.16, 41.46], [1.58, 1.55, 40.42], [2.96, 2.36, 39.31], [1.58, 3.18, 37.2], [2.96, 2.35, 35.09], [1.58, 1.54, 33.98], [1.62, 3.17, 32.92], [2.92, 2.69, 29.92], [0.2, 5.6, 41.46], [0.2, 3.98, 40.42], [1.58, 4.8, 39.31], [0.2, 5.62, 37.2], [1.58, 4.79, 35.12], [0.22, 3.98, 33.99], [0.21, 5.62, 32.94], [1.47, 4.83, 30.89], [4.34, 3.16, 41.46], [4.34, 1.55, 40.42], [0.2, 2.36, 39.31], [4.34, 3.18, 37.2], [0.22, 2.36, 35.08], [4.34, 1.54, 34.0], [4.35, 3.17, 32.94], [0.19, 2.31, 30.96], [2.96, 5.6, 41.46], [2.96, 3.98, 40.42], [4.34, 4.8, 39.31], [2.96, 5.62, 37.2], [4.35, 4.8, 35.11], [2.96, 3.98, 34.04], [2.94, 5.61, 32.99], [4.34, 4.82, 30.99]], "relaxed_positions_A": [[0.21, 6.91, 6.54], [1.54, 5.68, 6.54], [5.51, 3.32, 6.93], [0.37, 8.79, 6.71], [1.34, 1.52, 7.14], [4.05, 1.09, 7.15], [3.32, 3.77, 7.19], [2.81, 8.91, 7.33], [4.05, 6.74, 7.43], [2.7, 5.4, 8.14], [0.07, 0.42, 8.17], [1.06, 4.32, 8.82], [2.74, 2.34, 9.02], [2.1, 7.17, 9.12], [1.75, 0.13, 9.35], [4.41, 8.94, 9.38], [5.1, 2.09, 9.34], [5.36, 6.79, 9.61], [3.85, 4.76, 9.79], [0.02, 3.71, 10.49], [2.74, 8.56, 10.49], [1.68, 2.71, 11.18], [0.08, 0.63, 11.36], [0.54, 5.37, 11.54], [1.08, 8.22, 11.64], [3.83, 7.25, 11.64], [3.29, 0.35, 11.75], [2.84, 5.09, 11.92], [4.44, 3.01, 12.1], [2.76, 2.02, 12.8], [0.0, 6.89, 12.8], [1.08, 1.03, 13.5], [2.67, 8.69, 13.68], [2.22, 3.69, 13.85], [1.68, 6.54, 13.96], [4.44, 5.57, 13.96], [4.98, 8.41, 14.06], [5.43, 3.41, 14.24], [3.83, 1.33, 14.42], [0.0, 0.34, 15.12], [2.76, 5.21, 15.12], [1.68, 9.09, 15.81], [0.08, 7.01, 15.99], [0.54, 2.01, 16.17], [1.08, 4.86, 16.27], [3.83, 3.89, 16.27], [3.29, 6.73, 16.38], [2.84, 1.73, 16.55], [4.44, 9.39, 16.73], [2.76, 8.4, 17.43], [0.0, 3.53, 17.43], [1.08, 7.41, 18.13], [2.67, 5.33, 18.31], [2.22, 0.33, 18.48], [1.68, 3.17, 18.59], [4.44, 2.21, 18.59], [4.98, 5.05, 18.69], [5.43, 0.05, 18.87], [3.83, 7.71, 19.05], [0.0, 6.72, 19.75], [2.76, 1.85, 19.75], [1.68, 5.73, 20.44], [0.08, 3.65, 20.62], [0.54, 8.39, 20.8], [1.08, 1.49, 20.9], [3.83, 0.53, 20.9], [3.29, 3.37, 21.01], [2.84, 8.11, 21.18], [4.44, 6.03, 21.36], [2.76, 5.04, 22.06], [0.0, 0.17, 22.06], [1.08, 4.05, 22.76], [2.67, 1.97, 22.94], [2.22, 6.71, 23.11], [1.68, 9.55, 23.22], [4.44, 8.59, 23.22], [4.98, 1.67, 23.32], [5.43, 6.44, 23.51], [3.84, 4.36, 23.63], [0.02, 3.35, 24.33], [2.77, 8.21, 24.4], [1.65, 2.44, 25.12], [0.14, 0.29, 25.26], [0.57, 5.01, 25.37], [1.09, 7.86, 25.59], [3.81, 6.89, 25.6], [3.34, 9.65, 25.72], [2.94, 4.65, 25.8], [4.51, 2.56, 25.97], [2.85, 1.55, 26.83], [0.05, 6.44, 26.75], [1.21, 0.6, 27.46], [2.51, 8.21, 27.52], [2.57, 2.93, 28.38], [1.78, 5.86, 27.53], [4.52, 5.03, 27.68], [5.36, 7.7, 28.38], [0.21, 3.02, 27.8], [4.56, 1.64, 29.72], [2.99, 5.4, 29.17], [1.57, 8.05, 41.45], [1.57, 6.43, 40.41], [2.95, 7.25, 39.3], [1.57, 8.07, 37.19], [2.95, 7.26, 35.11], [1.56, 6.43, 34.07], [1.58, 8.03, 32.95], [2.81, 7.17, 30.86], [0.19, 0.75, 41.45], [0.19, 8.86, 40.41], [1.57, 9.68, 39.3], [0.19, 0.76, 37.19], [1.57, 9.67, 35.09], [0.19, 8.85, 33.99], [0.2, 0.72, 32.92], [1.61, 9.6, 30.92], [4.33, 8.05, 41.45], [4.33, 6.43, 40.41], [0.19, 7.25, 39.3], [4.33, 8.07, 37.19], [0.18, 7.25, 35.11], [4.32, 6.44, 34.03], [4.32, 8.04, 32.88], [-0.1, 7.16, 30.06], [2.95, 0.75, 41.45], [2.95, 8.86, 40.41], [4.33, 9.68, 39.3], [2.95, 0.76, 37.19], [4.33, 9.67, 35.09], [2.96, 8.86, 33.99], [2.96, 0.74, 32.93], [4.28, 0.08, 30.78], [1.57, 3.18, 41.45], [1.57, 1.56, 40.41], [2.95, 2.38, 39.3], [1.57, 3.2, 37.19], [2.95, 2.36, 35.1], [1.57, 1.55, 34.0], [1.59, 3.19, 32.93], [3.01, 2.62, 30.08], [0.19, 5.61, 41.45], [0.19, 4.0, 40.41], [1.57, 4.81, 39.3], [0.19, 5.63, 37.19], [1.56, 4.79, 35.13], [0.19, 3.99, 34.01], [0.19, 5.63, 32.97], [1.5, 4.87, 30.94], [4.33, 3.18, 41.45], [4.33, 1.56, 40.41], [0.19, 2.38, 39.3], [4.33, 3.2, 37.19], [0.2, 2.36, 35.09], [4.33, 1.55, 34.01], [4.32, 3.19, 32.96], [0.17, 2.33, 31.02], [2.95, 5.61, 41.45], [2.95, 4.0, 40.41], [4.33, 4.81, 39.3], [2.95, 5.63, 37.19], [4.34, 4.8, 35.12], [2.95, 3.99, 34.05], [2.93, 5.62, 33.02], [4.31, 4.82, 31.03]], "largest_force_eV_per_A": 0.042}, "notes_on_the_results": {"warnings": ["LaRhO₃'s bare levels, and so the dipole, are those of its partly filled plane, and may be far from a real surface's. So may the line-up, where the crystals hardly bond.", "The joined cell has rearranged, moving an atom of O in LaRhO₃ by 1.7 Å, and another search could end elsewhere.", "The crystals have begun to react or mix, and the values include that. These atoms have lost at least half of their shortest bonds to their own crystal, and are bonded to the other: 1 O of LaRhO₃ (from Rh to Al)."]}, "run_times": ["structure search with the learned potential PET-MAD and D3 (164 atoms): 295 s on 16 vCPUs (Intel Xeon).", "r²SCAN+rVV10 potentials and edges of a bulk crystal in our DFT code (20 atoms): 6 s on 16 vCPUs (AMD EPYC).", "HSE06 band edges of a bulk crystal in our DFT code (20 atoms): 7 s on 60 vCPUs (AMD EPYC).", "r²SCAN+rVV10 relaxation of a slab in our DFT code, 5 runs (64 to 164 atoms): 81 to 1,957 s each on 16 vCPUs (Intel Xeon).", "r²SCAN+rVV10 single point of a slab in our DFT code, 5 runs (64 to 164 atoms): 29 to 680 s each on 16 vCPUs (Intel Xeon)."]}